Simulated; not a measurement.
{"series": "Reactions of InCl3 in the gas: abstraction at In–Cl", "what_changes": "the other molecule", "about": "These values are gathered from the members' own records, and the series may have further members that aren't given here. A pair of members is compared in the methods that have both. The methods disagree on it if two put it in opposite orders, each by more than any stated margin, and it's otherwise too close to tell if one is within that margin. Signs are counted likewise. A percentage is null where the mean size is within the margin. Agreement between methods doesn't show that they're right.", "quantities": [{"quantity": "the reaction's enthalpy at 298 K, in kJ/mol", "methods_and_checks": ["Single points in def2-TZVPD in PySCF, on ωB97X-D3(BJ) structures (or in a few cases ωB97X-V's) that the learned potential OrbMol-v2 proposed, with harmonic thermal terms. Each is one reaction of free molecules in the gas, which was listed by rule, and the pair may react faster in another way. Against measurements on small molecules, ωB97M-V missed three of our five marks. Its reaction enthalpies are off by 7 kJ/mol on average (8%) in 27 cases with no transition metal, which passed, and by 20 (24%) in 14 with one, which missed. Its 16 rates of abstraction are off threefold on average, which passed. Its 12 other rates are off twentyfold, and their changes between like cases by 106%, which missed. The worst are its only two of transition metals: Ti(NMe2)4 with NH3 is ten million times too slow, for no known reason, and Fe(CO)4 with H2, which changes spin, 20,000 times too fast. Its 20 activation energies are off by 7 kJ/mol (42%), which missed. In that order CCSD(T), which lacks that Ti case, is off by 6%, 16%, elevenfold, eightfold and 21%. Four more cases have no calculated rate. Nearly all the rates are of silanes and germanes, and none is of Mo, W, Ru, Rh or Ir, nor of an exchange between centres, a silylation, an addition to an oxo or a transfer of O."], "members": [{"member": "InCl3 + CH3 → InCl2 + CH3Cl", "ωB97M-V": 5.5, "PW6B95-D3(BJ)": -4.4, "PBE0-D3(BJ)": -0.3, "r²SCAN-D4": 13.6}, {"member": "InCl3 + GeH3 → InCl2 + GeH3Cl", "note": "Its own record has doubts.", "ωB97M-V": -47.7, "PW6B95-D3(BJ)": -58.7, "PBE0-D3(BJ)": -54.6, "r²SCAN-D4": -52.3}, {"member": "InCl3 + H → InCl2 + HCl", "note": "Its own record has doubts.", "ωB97M-V": -70.9, "PW6B95-D3(BJ)": -78.3, "PBE0-D3(BJ)": -72.4, "r²SCAN-D4": -77.4}, {"member": "InCl3 + SiCl3 → InCl2 + SiCl4", "ωB97M-V": -103.8, "PW6B95-D3(BJ)": -99.7, "PBE0-D3(BJ)": -95.9, "r²SCAN-D4": -94.5}, {"member": "InCl3 + SiH3 → InCl2 + SiH3Cl", "note": "Its own record has doubts.", "ωB97M-V": -101.3, "PW6B95-D3(BJ)": -104.2, "PBE0-D3(BJ)": -96.5, "r²SCAN-D4": -94.8}], "agreement": {"margin": 4.0, "all methods": {"on_each_member's_sign": {"agree": 4, "disagree": 1}, "on_each_pair's_order": {"agree": 9, "disagree": 0, "too_close_to_tell": 1}}, "PW6B95-D3(BJ) against ωB97M-V": {"on_each_member's_sign": {"agree": 4, "disagree": 1}, "on_each_pair's_order": {"agree": 9, "disagree": 0, "too_close_to_tell": 1}, "mean_difference": -5.42, "mean_absolute_difference_as_percent_of_the_mean_size": 10.7, "mean_absolute_difference_in_changes_between_members_as_percent_of_their_mean_size": 13.7}, "PBE0-D3(BJ) against ωB97M-V": {"on_each_member's_sign": {"agree": 4, "disagree": 0, "too_close_to_tell": 1}, "on_each_pair's_order": {"agree": 9, "disagree": 0, "too_close_to_tell": 1}, "mean_difference": -0.3, "mean_absolute_difference_as_percent_of_the_mean_size": 8.2, "mean_absolute_difference_in_changes_between_members_as_percent_of_their_mean_size": 14.8}, "r²SCAN-D4 against ωB97M-V": {"on_each_member's_sign": {"agree": 5, "disagree": 0}, "on_each_pair's_order": {"agree": 9, "disagree": 0, "too_close_to_tell": 1}, "mean_difference": 2.56, "mean_absolute_difference_as_percent_of_the_mean_size": 10.6, "mean_absolute_difference_in_changes_between_members_as_percent_of_their_mean_size": 16.3}}}, {"quantity": "the enthalpy of the fastest path's highest saddle over the free reactants at 298 K, in kJ/mol", "methods_and_checks": ["Single points in def2-TZVPD in PySCF, on ωB97X-D3(BJ) structures (or in a few cases ωB97X-V's) that the learned potential OrbMol-v2 proposed, with harmonic thermal terms. Each is one reaction of free molecules in the gas, which was listed by rule, and the pair may react faster in another way. Against measurements on small molecules, ωB97M-V missed three of our five marks. Its reaction enthalpies are off by 7 kJ/mol on average (8%) in 27 cases with no transition metal, which passed, and by 20 (24%) in 14 with one, which missed. Its 16 rates of abstraction are off threefold on average, which passed. Its 12 other rates are off twentyfold, and their changes between like cases by 106%, which missed. The worst are its only two of transition metals: Ti(NMe2)4 with NH3 is ten million times too slow, for no known reason, and Fe(CO)4 with H2, which changes spin, 20,000 times too fast. Its 20 activation energies are off by 7 kJ/mol (42%), which missed. In that order CCSD(T), which lacks that Ti case, is off by 6%, 16%, elevenfold, eightfold and 21%. Four more cases have no calculated rate. Nearly all the rates are of silanes and germanes, and none is of Mo, W, Ru, Rh or Ir, nor of an exchange between centres, a silylation, an addition to an oxo or a transfer of O."], "members": [{"member": "InCl3 + CH3 → InCl2 + CH3Cl", "ωB97M-V": 60.0, "PW6B95-D3(BJ)": 36.6, "PBE0-D3(BJ)": 37.0, "r²SCAN-D4": 35.2}, {"member": "InCl3 + GeH3 → InCl2 + GeH3Cl", "note": "Its own record has doubts.", "ωB97M-V": -4.1, "PW6B95-D3(BJ)": -18.1, "PBE0-D3(BJ)": -19.1, "r²SCAN-D4": -20.3}, {"member": "InCl3 + H → InCl2 + HCl", "note": "Its own record has doubts.", "ωB97M-V": 3.1, "PW6B95-D3(BJ)": -6.4, "PBE0-D3(BJ)": -8.2, "r²SCAN-D4": -21.0}, {"member": "InCl3 + SiH3 → InCl2 + SiH3Cl", "note": "Its own record has doubts.", "ωB97M-V": -31.1, "PW6B95-D3(BJ)": -39.1, "PBE0-D3(BJ)": -38.2, "r²SCAN-D4": -38.0}], "agreement": {"margin": 4.0, "all methods": {"on_each_member's_sign": {"agree": 3, "disagree": 0, "too_close_to_tell": 1}, "on_each_pair's_order": {"agree": 5, "disagree": 0, "too_close_to_tell": 1}}, "PW6B95-D3(BJ) against ωB97M-V": {"on_each_member's_sign": {"agree": 3, "disagree": 0, "too_close_to_tell": 1}, "on_each_pair's_order": {"agree": 6, "disagree": 0}, "mean_difference": -13.7, "mean_absolute_difference_as_percent_of_the_mean_size": 55.8, "mean_absolute_difference_in_changes_between_members_as_percent_of_their_mean_size": 18.1}, "PBE0-D3(BJ) against ωB97M-V": {"on_each_member's_sign": {"agree": 3, "disagree": 0, "too_close_to_tell": 1}, "on_each_pair's_order": {"agree": 6, "disagree": 0}, "mean_difference": -14.1, "mean_absolute_difference_as_percent_of_the_mean_size": 57.4, "mean_absolute_difference_in_changes_between_members_as_percent_of_their_mean_size": 18.3}, "r²SCAN-D4 against ωB97M-V": {"on_each_member's_sign": {"agree": 3, "disagree": 0, "too_close_to_tell": 1}, "on_each_pair's_order": {"agree": 5, "disagree": 0, "too_close_to_tell": 1}, "mean_difference": -18.0, "mean_absolute_difference_as_percent_of_the_mean_size": 73.2, "mean_absolute_difference_in_changes_between_members_as_percent_of_their_mean_size": 22.0}}}]}